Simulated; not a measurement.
{"property": "migration barrier, by several methods", "host": "GaP", "host_structure": "zinc-blende", "defect": "interstitial Mn", "charge": 2, "unpaired_electrons": 5, "definition": "The highest point of the lowest path that was found on which the guest can travel without end in at least one direction, counted from the defect's lowest form (a form is a relaxed local minimum), at a fixed charge and spin. As for diffusion in equilibrium, the path needn't pass through that form, though a guest that starts there has to get out of it first. The guest may take a host atom's site while that atom stays beside it (within 3.3 Å for the lowest form, unless the path has a lower one, and about 4.7 Å on the way, or 0.3 Å more in the larger cell). It leaves out the energy to form the defect, and any trapping at others. That path is r²SCAN's, for travel in all three dimensions. A rough first look in r²SCAN tried the charges +3, +2, +1 and 0, and set aside +3, for which it had no lowest form that held its carriers. This one was taken as the lowest of the rest over part of the gap. It needn't be the stable one at a given Fermi level.", "in_every_method": "The structures are r²SCAN's, in fixed supercells on the host's r²SCAN lattice, and the other methods' values are at those. A method shares the doubts of those that it builds on. There is no zero-point, thermal or spin–orbit term, and the two functionals have no added dispersion term. The number of unpaired electrons is held. A charged cell has a uniform background, and no correction, which would nearly cancel in a barrier.", "check_against_measurements": "The measured barriers were of guests and vacancies, mostly in silicon, all under 2.1 eV, and none of a halogen. RPA+ and CCSD(T) came no nearer than r²SCAN. The search can miss a lower form or path, which no later method would mend, and a measured barrier can include trapping or be along a harder direction.", "methods": [{"method": "r²SCAN", "program": "dft", "how": "Plane-wave PAW DFT, on the host's r²SCAN lattice, with the supercell fixed and all atoms free. Forms were relaxed from many starts and joined by climbing-image elastic bands, in r²SCAN at 420 eV, in 64 sites with 2×2×2 k-points. The search then went on from its low forms and hops in 216 sites with one mean-value k-point. In all it took 44 relaxations and 10 bands in r²SCAN. r²SCAN's barrier is from single points on the deciding structures, at 520 eV with 2×2×2 k-points. Those runs were made earlier, and aren't among the times below.", "known_error": "It missed 20 measured barriers in covalent semiconductors by 0.11 eV on average (at worst 0.75 too low).", "barrier_eV": 0.92}, {"method": "HSE06", "program": "dft", "how": "r²SCAN's value, plus the change from r²SCAN to HSE06 in self-consistent single points, in 64 sites at 520 eV with 2×2×2 k-points.", "known_error": "It missed 20 measured barriers in covalent semiconductors by 0.14 eV on average (at worst 0.76 too low).", "barrier_eV": 0.97}, {"method": "RPA+ on r²SCAN's orbitals", "program": "dft", "how": "r²SCAN's value, plus the change from r²SCAN to exact exchange with random-phase correlation and a local short-range correction, evaluated once on r²SCAN's orbitals. That is for the whole cell of 64 sites at 500 eV, without the cores' correlation, at the one k-point (½, ½, 0).", "known_error": "It missed 19 measured barriers in covalent semiconductors by 0.11 eV on average (at worst 0.78 too low). Another k-point moved its change by up to 0.24 eV in a test with a small gap, and by 0.03 or less in four others.", "barrier_eV": 0.96, "each_run_with_its_scf": ["20.6 minutes on 32 vCPUs, with 24 GiB", "25.6 minutes on 32 vCPUs, with 24 GiB"]}, {"method": "RPA+ on HSE06's orbitals", "program": "dft", "how": "HSE06's value, plus the change from HSE06 to exact exchange with random-phase correlation and a local short-range correction, evaluated once on HSE06's orbitals. That is for the whole cell of 64 sites at 500 eV, without the cores' correlation, at the one k-point (½, ½, 0).", "known_error": "It missed 20 measured barriers in covalent semiconductors by 0.11 eV on average (at worst 0.77 too low). Other k-points moved its change by up to 0.05 eV in five hops in Si and Ge.", "barrier_eV": 0.96, "each_run_with_its_scf": ["34.7 minutes on 32 vCPUs, with 32 GiB", "32.0 minutes on 32 vCPUs, with 32 GiB"]}, {"method": "CCSD(T) embedded in RPA+", "program": "dft", "how": "The value in RPA+ on HSE06's orbitals, plus the change when coupled cluster with singles, doubles and perturbative triples replaces it for a region around the defect, in the same cell and at the same k-point. It keeps about 8 to 11 virtual natural orbitals for each occupied one, with an MP2 correction for more. The rest of the crystal stays in RPA+.", "known_error": "It missed 20 measured barriers in covalent semiconductors by 0.11 eV on average (at worst 0.73 too low). A larger region or more virtual orbitals moved it by up to 0.03 eV in five simple closed-shell hops.", "why_null": "It wasn't run, since a region of whole shells, with all the nearest neighbours of the atoms that change, would have over about 33 occupied orbitals, the limit that was set for these machines' memory.", "barrier_eV": null}], "structures": {"about": "r²SCAN's places in the smaller cell, in Å, of the atoms near the change, at the minimum and then at the saddle, where like atoms are paired by nearness. The saddle needn't lie beside the minimum, so the arrows needn't show a single hop, and an atom's periodic image may be nearer to the guest than the place that is shown.", "unit_cell_ang": [[5.451, 0.0, 0.0], [0.0, 5.451, 0.0], [0.0, 0.0, 5.451]], "supercell_ang": [[0.0, 0.0, 10.902], [10.902, 0.0, 0.0], [0.0, 10.902, 0.0]], "atoms": ["Mn 0.00 0.00 0.00 → -0.71 0.71 0.71", "P 1.39 1.38 1.39 → 1.44 1.38 1.39", "P -1.38 -1.39 1.39 → -1.39 -1.44 1.39", "P -1.39 1.39 -1.39 → -1.39 1.38 -1.44", "P 1.39 -1.39 -1.39 → 1.35 -1.35 -1.35", "Ga 0.00 2.83 0.00 → 0.08 2.96 -0.07", "Ga -2.83 0.00 0.00 → -2.96 -0.08 -0.07", "Ga 0.00 -0.01 2.83 → 0.08 -0.08 2.97", "Ga 0.00 0.00 -2.83 → 0.02 -0.02 -2.76", "Ga 2.84 0.00 0.00 → 2.76 -0.02 -0.01", "Ga 0.00 -2.84 0.00 → 0.02 -2.76 -0.01"]}, "run_times": ["r²SCAN single point, in the DFT code, 2 runs (65 atoms): 41 to 46 s each on 16 vCPUs (AMD EPYC).", "HSE06 single point, in the DFT code, 2 runs (65 atoms): 289 to 354 s each on 16 vCPUs (AMD EPYC).", "RPA+ single point on r²SCAN's orbitals, in the DFT code, 2 runs (65 atoms): 1,237 to 1,536 s each on 32 vCPUs (AMD EPYC).", "RPA+ single point on HSE06's orbitals, in the DFT code, 2 runs (65 atoms): 1,920 to 2,082 s each on 32 vCPUs (AMD EPYC)."]}